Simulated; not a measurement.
{"formula": "Ba5Sb2O9(O2)", "space_group": "C2/c", "property": "Bader charges", "method": {"name": "r²SCAN, with Bader's analysis of the density", "program": "our DFT code", "known_error": "In our tests on over 100 crystals, our DFT code's and VASP's mean charges of an element differed by 0.01 e in the median, and by about 0.3 e at most, in perchlorates, where our DFT code's match a calculation with all the electrons."}, "notes": ["Sites are numbered by element in the order of the structure's list, and are given only where an element's atoms differ by 0.05 e or more.", "A Bader charge is not an oxidation state: in a salt it's usually smaller, and in an alloy it also counts how the atoms share the space.", "Our own script averages the atoms' charges, and gives any maximum of the density on a bond between two like atoms of a non-metal or metalloid to those atoms.", "The values leave out spin–orbit coupling.", "The remaining notes are on the crystal's structure and ground state.", "The gap in r²SCAN is typically 20 to 30% too narrow, by our tests."], "values": {"mean_charges_e": {"Ba": 1.6, "Sb": 2.95, "O": -1.26}, "charges_of_unlike_sites_e": {"O1": -1.36, "O2": -1.37, "O3": -0.79, "O4": -1.37, "O5": -1.36, "O6": -1.37}, "mean_basin_volumes_Å3": {"Ba": 23.3, "Sb": 9.1, "O": 14.4}}, "structure": {"cell": {"a": 6.087, "b": 10.504, "c": 18.36, "beta": 91.73}, "sites": [["Ba", "4e", 0, 0.1629, 0.25], ["Ba", "8f", -0.0004, 0.4998, 0.3645], ["Ba", "8f", 0.0083, 0.1641, 0.4775], ["Sb", "8f", 0.01, 0.1677, 0.6715], ["O", "4e", 0, 0.6871, 0.25], ["O", "8f", 0.0221, 0.0061, 0.6221], ["O", "8f", 0.1053, 0.4635, 0.5003], ["O", "8f", 0.2136, 0.2452, 0.891], ["O", "8f", 0.2158, 0.0984, 0.7559], ["O", "8f", 0.242, 0.2542, 0.3741]], "relaxed_in": "r²SCAN", "starting_structure": "a guess, made by putting other elements into another crystal's structure, and relaxing or resizing it with learned potentials"}, "ground_state": {"method": "r²SCAN", "program": "our DFT code", "energy_above_hull_meV_per_atom": 0, "magnetic_order": "none"}, "run_times": {"this_property": ["Our DFT code, r²SCAN single point with Bader charges (36 atoms, 64 k-points): 27 s on 16 vCPUs (AMD EPYC)."]}}